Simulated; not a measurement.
{"series": "Core-level shifts of the host's atoms around an interstitial guest next to a vacancy of N in wurtzite AlN", "what_changes": "the guest and the charge, and with them at times the shape or the kind of site", "about": "These values are gathered from the members' own records, and the series may have further members that aren't given here. A pair of members is compared in the methods that have both. The methods disagree on it if two put it in opposite orders, each by more than any stated margin, and it's otherwise too close to tell if one is within that margin. Signs are counted likewise. A percentage is null where the mean size is within the margin. Agreement between methods doesn't show that they're right.", "quantities": [{"quantity": "the Al 2p shift of the defect's own Al, or else of the one whose bonds it changes most, or if our count of bonds finds none, of the one within 5.5 Å that has the largest initial-state shift, against its own site in the perfect crystal (or, if it's on none, the mean of the sites), in eV", "methods_and_checks": ["Each is a ΔSCF shift in VASP, with a whole core hole, on r²SCAN's structure in a cell of 160 sites, and is positive for a higher binding energy. A small v is a vacancy. This method missed its lab check: r²SCAN's shifts of hosts' atoms were a mean 56% off those measured for the same bonds at surfaces, at interfaces and in films, mostly too large at charged defects and too small at neutral ones, and its shifts of guests were 89% off. That of Si–H in silicon had the wrong sign, and no metal's line was checked. In our tests on a few gas molecules, the frozen core of this PAW file for Al put two Al 2p shifts a mean 0.15 eV (12%) off all-electron ΔSCF's in PySCF."], "members": [{"member": "v_N–H_i(+2)", "note": "The Al is on or near a site of its own, 2.0 Å from the nearest part of the defect, and has 3 N at 1.83 to 1.84 Å. The H fills the vacancy, so this is simply H on that site.", "r²SCAN": 1.63, "HSE06": 1.69, "PBEsol": 1.56}, {"member": "v_N–H_i(-2)", "note": "The Al is on or near a site of its own, 1.6 Å from the nearest part of the defect, and has 1 H at 1.63 Å and 3 N at 1.97 to 2.02 Å.", "r²SCAN": -1.47, "HSE06": -1.41, "PBEsol": -1.39}, {"member": "v_N–H_i(0)", "note": "The Al is on or near a site of its own, 1.6 Å from the nearest part of the defect, and has 1 H at 1.64 Å and 3 N at 1.89 to 1.91 Å.", "r²SCAN": 0.11, "HSE06": 0.18, "PBEsol": 0.1}], "agreement": {"margin": 0.1, "all methods": {"on_each_member's_sign": {"agree": 2, "disagree": 0, "too_close_to_tell": 1}, "on_each_pair's_order": {"agree": 3, "disagree": 0}}, "HSE06 against r²SCAN": {"on_each_member's_sign": {"agree": 3, "disagree": 0}, "on_each_pair's_order": {"agree": 3, "disagree": 0}, "mean_difference": 0.0633, "mean_absolute_difference_as_percent_of_the_mean_size": 5.9, "mean_absolute_difference_in_changes_between_members_as_percent_of_their_mean_size": 0.3}, "PBEsol against r²SCAN": {"on_each_member's_sign": {"agree": 2, "disagree": 0, "too_close_to_tell": 1}, "on_each_pair's_order": {"agree": 3, "disagree": 0}, "mean_difference": 0.0, "mean_absolute_difference_as_percent_of_the_mean_size": 5.0, "mean_absolute_difference_in_changes_between_members_as_percent_of_their_mean_size": 4.8}}}, {"quantity": "the N 1s shift of any N that is bonded to H, or else of the defect's own N, or else of the one whose bonds it changes most, or if our count of bonds finds none, of the one within 5.5 Å that has the largest initial-state shift, against its own site in the perfect crystal (or, if it's on none, the mean of the sites), in eV", "methods_and_checks": ["Each is a ΔSCF shift in VASP, with a whole core hole, on r²SCAN's structure in a cell of 160 sites, and is positive for a higher binding energy. A small v is a vacancy. This method missed its lab check: r²SCAN's shifts of hosts' atoms were a mean 56% off those measured for the same bonds at surfaces, at interfaces and in films, mostly too large at charged defects and too small at neutral ones, and its shifts of guests were 89% off. That of Si–H in silicon had the wrong sign, and no metal's line was checked."], "members": [{"member": "v_N–H_i(+2)", "note": "The N is on or near a site of its own, 4.8 Å from the nearest part of the defect, and has 5 Al at 1.92 to 2.32 Å. It was chosen for its initial-state shift. The H fills the vacancy, so this is simply H on that site.", "r²SCAN": 1.31, "HSE06": 1.32, "PBEsol": 1.27}, {"member": "v_N–H_i(-2)", "note": "The N is on or near a site of its own, 2.3 Å from the nearest part of the defect, and has 4 Al at 1.83 to 1.95 Å. It was chosen for its initial-state shift.", "r²SCAN": -1.57, "HSE06": -1.57, "PBEsol": -1.49}, {"member": "v_N–H_i(0)", "note": "The N is on or near a site of its own, 2.3 Å from the nearest part of the defect, and has 4 Al at 1.86 to 1.90 Å. It was chosen for its initial-state shift.", "r²SCAN": -0.26, "HSE06": -0.25, "PBEsol": -0.24}], "agreement": {"margin": 0.1, "all methods": {"on_each_member's_sign": {"agree": 3, "disagree": 0}, "on_each_pair's_order": {"agree": 3, "disagree": 0}}, "HSE06 against r²SCAN": {"on_each_member's_sign": {"agree": 3, "disagree": 0}, "on_each_pair's_order": {"agree": 3, "disagree": 0}, "mean_difference": 0.00667, "mean_absolute_difference_as_percent_of_the_mean_size": 0.6, "mean_absolute_difference_in_changes_between_members_as_percent_of_their_mean_size": 0.3}, "PBEsol against r²SCAN": {"on_each_member's_sign": {"agree": 3, "disagree": 0}, "on_each_pair's_order": {"agree": 3, "disagree": 0}, "mean_difference": 0.02, "mean_absolute_difference_as_percent_of_the_mean_size": 4.5, "mean_absolute_difference_in_changes_between_members_as_percent_of_their_mean_size": 4.2}}}]}